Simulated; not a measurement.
{"series": "Reactions of Pt(PF3)3 in the gas: oxidative addition", "what_changes": "the other molecule", "about": "These values are gathered from the members' own records, and the series may have further members that aren't given here. A pair of members is compared in the methods that have both. The methods disagree on it if two put it in opposite orders, each by more than any stated margin, and it's otherwise too close to tell if one is within that margin. Signs are counted likewise. A percentage is null where the mean size is within the margin. Agreement between methods doesn't show that they're right.", "quantities": [{"quantity": "the reaction's enthalpy at 298 K, in kJ/mol", "methods_and_checks": ["Single points in def2-TZVPD in PySCF, on ωB97X-D3(BJ) structures (or in a few cases ωB97X-V's) that the learned potential OrbMol-v2 proposed, with harmonic thermal terms. Each is one reaction of free molecules in the gas, which was listed by rule, and the pair may react faster in another way. Against measurements on small molecules, ωB97M-V missed three of our five marks. Its reaction enthalpies are off by 7 kJ/mol on average (8%) in 27 cases with no transition metal, which passed, and by 20 (24%) in 14 with one, which missed. Its 16 rates of abstraction are off threefold on average, which passed. Its 12 other rates are off twentyfold, and their changes between like cases by 106%, which missed. The worst are its only two of transition metals: Ti(NMe2)4 with NH3 is ten million times too slow, for no known reason, and Fe(CO)4 with H2, which changes spin, 20,000 times too fast. Its 20 activation energies are off by 7 kJ/mol (42%), which missed. In that order CCSD(T), which lacks that Ti case, is off by 6%, 16%, elevenfold, eightfold and 21%. Four more cases have no calculated rate. Nearly all the rates are of silanes and germanes, and none is of Mo, W, Ru, Rh or Ir, nor of an exchange between centres, a silylation, an addition to an oxo or a transfer of O."], "members": [{"member": "Pt(PF3)3 + CH3CH2I → Pt(C2H5)I(PF3)3", "note": "Its own record has doubts.", "ωB97M-V": -46.3, "PW6B95-D3(BJ)": -40.9, "PBE0-D3(BJ)": -50.7, "r²SCAN-D4": -56.1}, {"member": "Pt(PF3)3 + CH4 → PtH(CH3)(PF3)3", "note": "Its own record has doubts.", "ωB97M-V": 70.2, "PW6B95-D3(BJ)": 88.2, "PBE0-D3(BJ)": 68.2, "r²SCAN-D4": 62.2}, {"member": "Pt(PF3)3 + H2 → PtH2(PF3)3", "note": "Its own record has doubts.", "ωB97M-V": -14.3, "PW6B95-D3(BJ)": 5.1, "PBE0-D3(BJ)": -16.7, "r²SCAN-D4": -20.7}, {"member": "Pt(PF3)3 + H2O → PtH(OH)(PF3)3", "note": "Its own record has doubts.", "ωB97M-V": 94.3, "PW6B95-D3(BJ)": 107.3, "PBE0-D3(BJ)": 97.4, "r²SCAN-D4": 77.1}, {"member": "Pt(PF3)3 + HCl → PtHCl(PF3)3", "note": "Its own record has doubts.", "ωB97M-V": -22.3, "PW6B95-D3(BJ)": -9.7, "PBE0-D3(BJ)": -22.8, "r²SCAN-D4": -33.0}, {"member": "Pt(PF3)3 + HI → PtHI(PF3)3", "note": "Its own record has doubts.", "ωB97M-V": -72.2, "PW6B95-D3(BJ)": -62.7, "PBE0-D3(BJ)": -77.1, "r²SCAN-D4": -79.6}, {"member": "Pt(PF3)3 + Si2H6 → Pt(SiH3)2(PF3)3", "note": "Its own record has doubts.", "ωB97M-V": -98.1, "PW6B95-D3(BJ)": -79.6, "PBE0-D3(BJ)": -96.1, "r²SCAN-D4": -95.5}, {"member": "Pt(PF3)3 + SiH4 → PtH(SiH3)(PF3)3", "ωB97M-V": -45.8, "PW6B95-D3(BJ)": -30.2, "PBE0-D3(BJ)": -53.1, "r²SCAN-D4": -53.8}], "agreement": {"margin": 4.0, "all methods": {"on_each_member's_sign": {"agree": 7, "disagree": 1}, "on_each_pair's_order": {"agree": 27, "disagree": 0, "too_close_to_tell": 1}}, "PW6B95-D3(BJ) against ωB97M-V": {"on_each_member's_sign": {"agree": 7, "disagree": 1}, "on_each_pair's_order": {"agree": 27, "disagree": 0, "too_close_to_tell": 1}, "mean_difference": 14.0, "mean_absolute_difference_as_percent_of_the_mean_size": 24.2, "mean_absolute_difference_in_changes_between_members_as_percent_of_their_mean_size": 7.4}, "PBE0-D3(BJ) against ωB97M-V": {"on_each_member's_sign": {"agree": 8, "disagree": 0}, "on_each_pair's_order": {"agree": 27, "disagree": 0, "too_close_to_tell": 1}, "mean_difference": -2.05, "mean_absolute_difference_as_percent_of_the_mean_size": 5.7, "mean_absolute_difference_in_changes_between_members_as_percent_of_their_mean_size": 5.5}, "r²SCAN-D4 against ωB97M-V": {"on_each_member's_sign": {"agree": 8, "disagree": 0}, "on_each_pair's_order": {"agree": 27, "disagree": 0, "too_close_to_tell": 1}, "mean_difference": -8.11, "mean_absolute_difference_as_percent_of_the_mean_size": 15.1, "mean_absolute_difference_in_changes_between_members_as_percent_of_their_mean_size": 7.7}}}, {"quantity": "the enthalpy of the fastest path's highest saddle over the free reactants at 298 K, in kJ/mol", "methods_and_checks": ["Single points in def2-TZVPD in PySCF, on ωB97X-D3(BJ) structures (or in a few cases ωB97X-V's) that the learned potential OrbMol-v2 proposed, with harmonic thermal terms. Each is one reaction of free molecules in the gas, which was listed by rule, and the pair may react faster in another way. Against measurements on small molecules, ωB97M-V missed three of our five marks. Its reaction enthalpies are off by 7 kJ/mol on average (8%) in 27 cases with no transition metal, which passed, and by 20 (24%) in 14 with one, which missed. Its 16 rates of abstraction are off threefold on average, which passed. Its 12 other rates are off twentyfold, and their changes between like cases by 106%, which missed. The worst are its only two of transition metals: Ti(NMe2)4 with NH3 is ten million times too slow, for no known reason, and Fe(CO)4 with H2, which changes spin, 20,000 times too fast. Its 20 activation energies are off by 7 kJ/mol (42%), which missed. In that order CCSD(T), which lacks that Ti case, is off by 6%, 16%, elevenfold, eightfold and 21%. Four more cases have no calculated rate. Nearly all the rates are of silanes and germanes, and none is of Mo, W, Ru, Rh or Ir, nor of an exchange between centres, a silylation, an addition to an oxo or a transfer of O."], "members": [{"member": "Pt(PF3)3 + CH3CH2I → Pt(C2H5)I(PF3)3", "note": "Its own record has doubts.", "ωB97M-V": 105.9, "PW6B95-D3(BJ)": 97.9, "PBE0-D3(BJ)": 94.4, "r²SCAN-D4": 85.9}, {"member": "Pt(PF3)3 + CH4 → PtH(CH3)(PF3)3", "note": "Its own record has doubts.", "ωB97M-V": 126.0, "PW6B95-D3(BJ)": 141.2, "PBE0-D3(BJ)": 123.2, "r²SCAN-D4": 118.8}, {"member": "Pt(PF3)3 + H2 → PtH2(PF3)3", "note": "Its own record has doubts.", "ωB97M-V": 17.8, "PW6B95-D3(BJ)": 38.1, "PBE0-D3(BJ)": 17.1, "r²SCAN-D4": 13.7}, {"member": "Pt(PF3)3 + HCl → PtHCl(PF3)3", "note": "Its own record has doubts.", "ωB97M-V": 52.5, "PW6B95-D3(BJ)": 56.2, "PBE0-D3(BJ)": 42.1, "r²SCAN-D4": 29.9}, {"member": "Pt(PF3)3 + HI → PtHI(PF3)3", "note": "Its own record has doubts.", "ωB97M-V": -14.5, "PW6B95-D3(BJ)": -13.9, "PBE0-D3(BJ)": -20.4, "r²SCAN-D4": -20.0}, {"member": "Pt(PF3)3 + Si2H6 → Pt(SiH3)2(PF3)3", "note": "Its own record has doubts.", "ωB97M-V": 13.2, "PW6B95-D3(BJ)": 9.6, "PBE0-D3(BJ)": 7.4, "r²SCAN-D4": 11.8}], "agreement": {"margin": 4.0, "all methods": {"on_each_member's_sign": {"agree": 6, "disagree": 0}, "on_each_pair's_order": {"agree": 14, "disagree": 0, "too_close_to_tell": 1}}, "PW6B95-D3(BJ) against ωB97M-V": {"on_each_member's_sign": {"agree": 6, "disagree": 0}, "on_each_pair's_order": {"agree": 15, "disagree": 0}, "mean_difference": 4.7, "mean_absolute_difference_as_percent_of_the_mean_size": 15.6, "mean_absolute_difference_in_changes_between_members_as_percent_of_their_mean_size": 19.8}, "PBE0-D3(BJ) against ωB97M-V": {"on_each_member's_sign": {"agree": 6, "disagree": 0}, "on_each_pair's_order": {"agree": 15, "disagree": 0}, "mean_difference": -6.18, "mean_absolute_difference_as_percent_of_the_mean_size": 11.2, "mean_absolute_difference_in_changes_between_members_as_percent_of_their_mean_size": 7.6}, "r²SCAN-D4 against ωB97M-V": {"on_each_member's_sign": {"agree": 6, "disagree": 0}, "on_each_pair's_order": {"agree": 14, "disagree": 0, "too_close_to_tell": 1}, "mean_difference": -10.1, "mean_absolute_difference_as_percent_of_the_mean_size": 18.4, "mean_absolute_difference_in_changes_between_members_as_percent_of_their_mean_size": 15.3}}}]}